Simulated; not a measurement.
{"formula": "La4Ni3Al16", "space_group": "P4/mmm", "property": "plasma frequency and Fermi velocity", "method": {"name": "r²SCAN", "program": "The DFT code and BoltzTraP2 26.3.1", "known_error": "In our tests on 28 metals, its plasma frequencies missed the measured ones by 13% in the median and were mostly too high, most of all in the magnets Fe and FeSn, at 1.7 and 2.6 times the measured."}, "notes": ["BoltzTraP2 interpolated the bands from 792 irreducible k-points. The sums over the Fermi surface are at 300 K, without spin–orbit coupling. The plasma frequency is Drude's, unscreened. All electrons are taken to have one mean free path λ, which isn't calculated. Correlations that make electrons heavier are left out."], "structure": {"cell": {"a": 6.191, "c": 11.399}, "sites": [["La", "4i", 0, 0.5, 0.1933], ["Ni", "1a", 0, 0, 0], ["Ni", "2e", 0, 0.5, 0.5], ["Al", "2g", 0, 0, 0.2248], ["Al", "2h", 0.5, 0.5, 0.1992], ["Al", "4j", 0.2805, 0.2805, 0], ["Al", "8r", 0.2527, 0.2527, 0.3858]], "relaxed_in": "r²SCAN", "starting_structure": "a guess, made by putting other elements into a known structure and scaling its cell"}, "values": {"plasma_frequency_eV": 2.86, "rms_fermi_velocity_1e5_m_per_s": 4.59, "resistivity_times_mean_free_path_1e-16_ohm_m2": 30.1, "lowest_plasma_frequency_eV": 1.8, "highest_plasma_frequency_eV": 3.27, "resistivity_times_mean_free_path_along_best_axis_1e-16_ohm_m2": 23.6, "resistivity_times_mean_free_path_along_worst_axis_1e-16_ohm_m2": 66.3}, "ground_state": {"method": "r²SCAN", "program": "dft", "energy_above_hull_meV_per_atom": 114, "magnetic_order": "none"}, "notes_on_the_results": {"notes": ["The plasma frequency is 3.27 eV in the ab plane and 1.80 along c, with a root mean square of 2.86. On their own k-mesh, these sums have 0.28 states per eV and atom at the Fermi level.", "The resistivity times λ is 23.6 × 10⁻¹⁶ Ω m² in the ab plane and 66.3 along c, with a harmonic mean of 30.1."]}, "run_times": {"this_property": ["r²SCAN single point with band energies, 9 runs (23 atoms, 100 k-points): from 9 s (bands at 30 k-points) to 51 s (bands at 792 k-points) on 16 vCPUs (AMD EPYC), summing to 4.5 min.", "BoltzTraP2, band interpolation and Boltzmann transport, 5 runs (23 atoms, 8 bands): from 3 s (30 irreducible k-points) to 7 s (792 irreducible k-points) on 4 vCPUs (Intel Xeon), summing to 20 s.", "Together these used 73 vCPU-minutes."]}}